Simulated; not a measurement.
{"series": "Reactions with CH3OH in the gas: protolysis, by its H–CH3O, at a precursor's I", "what_changes": "the precursor, which may be a fragment of one or the product of its earlier exchanges, and may never have been made", "about": "These values are gathered from the members' own records, and the series may have further members that aren't given here. A pair of members is compared in the methods that have both. The methods disagree on it if two put it in opposite orders, each by more than any stated margin, and it's otherwise too close to tell if one is within that margin. Signs are counted likewise. A percentage is null where the mean size is within the margin. Agreement between methods doesn't show that they're right.", "quantities": [{"quantity": "the reaction's enthalpy at 298 K, in kJ/mol", "methods_and_checks": ["Single points in def2-TZVPD in PySCF, on ωB97X-D3(BJ) structures (or in a few cases ωB97X-V's) that the learned potential OrbMol-v2 proposed, with harmonic thermal terms. Each is one reaction of free molecules in the gas, which was listed by rule, and the pair may react faster in another way. Against measurements on small molecules, ωB97M-V missed three of our five marks. Its reaction enthalpies are off by 7 kJ/mol on average (8%) in 27 cases with no transition metal, which passed, and by 20 (24%) in 14 with one, which missed. Its 16 rates of abstraction are off threefold on average, which passed. Its 12 other rates are off twentyfold, and their changes between like cases by 106%, which missed. The worst are its only two of transition metals: Ti(NMe2)4 with NH3 is ten million times too slow, for no known reason, and Fe(CO)4 with H2, which changes spin, 20,000 times too fast. Its 20 activation energies are off by 7 kJ/mol (42%), which missed. In that order CCSD(T), which lacks that Ti case, is off by 6%, 16%, elevenfold, eightfold and 21%. Four more cases have no calculated rate. Nearly all the rates are of silanes and germanes, and none is of Mo, W, Ru, Rh or Ir, nor of an exchange between centres, a silylation, an addition to an oxo or a transfer of O."], "members": [{"member": "CuI + CH3OH → Cu(CH3O) + HI", "ωB97M-V": 172.2, "PW6B95-D3(BJ)": 175.7, "PBE0-D3(BJ)": 176.4, "r²SCAN-D4": 156.7}, {"member": "Hf(CH3O)I3 + CH3OH → Hf(CH3O)2I2 + HI", "ωB97M-V": -12.9, "PW6B95-D3(BJ)": -4.8, "PBE0-D3(BJ)": -1.3, "r²SCAN-D4": -9.7}, {"member": "HfI4 + CH3OH → Hf(CH3O)I3 + HI", "ωB97M-V": -31.3, "PW6B95-D3(BJ)": -19.4, "PBE0-D3(BJ)": -17.3, "r²SCAN-D4": -27.0}, {"member": "MoI4 + CH3OH → Mo(CH3O)I3 + HI (MoI4 as a triplet) (Mo(CH3O)I3 as a triplet)", "ωB97M-V": 12.4, "PW6B95-D3(BJ)": 31.6, "PBE0-D3(BJ)": 29.7, "r²SCAN-D4": 20.2}, {"member": "MoO2I2 + CH3OH → MoO2(CH3O)I + HI", "ωB97M-V": 0.5, "PW6B95-D3(BJ)": 11.5, "PBE0-D3(BJ)": 11.8, "r²SCAN-D4": 2.2}, {"member": "NbI5 + CH3OH → Nb(CH3O)I4 + HI", "ωB97M-V": -61.3, "PW6B95-D3(BJ)": -36.6, "PBE0-D3(BJ)": -38.7, "r²SCAN-D4": -53.1}, {"member": "SiH2I2 + CH3OH → SiH2IOCH3 + HI", "note": "Its own record has doubts.", "ωB97M-V": -30.9, "PW6B95-D3(BJ)": -24.3, "PBE0-D3(BJ)": -17.8, "r²SCAN-D4": -28.3}, {"member": "SiH2IOCH3 + CH3OH → SiH2(OCH3)2 + HI", "ωB97M-V": -28.6, "PW6B95-D3(BJ)": -23.0, "PBE0-D3(BJ)": -16.0, "r²SCAN-D4": -25.2}, {"member": "Ta(CH3O)2I3 + CH3OH → Ta(CH3O)3I2 + HI", "note": "Its own record has doubts.", "ωB97M-V": -28.6, "PW6B95-D3(BJ)": -14.7, "PBE0-D3(BJ)": -13.0, "r²SCAN-D4": -23.0}, {"member": "Ta(CH3O)I4 + CH3OH → Ta(CH3O)2I3 + HI", "ωB97M-V": -57.3, "PW6B95-D3(BJ)": -42.6, "PBE0-D3(BJ)": -42.1, "r²SCAN-D4": -56.3}, {"member": "TaI5 + CH3OH → Ta(CH3O)I4 + HI", "ωB97M-V": -67.0, "PW6B95-D3(BJ)": -45.6, "PBE0-D3(BJ)": -46.2, "r²SCAN-D4": -60.7}, {"member": "Ti(CH3O)2I2 + CH3OH → Ti(CH3O)3I + HI", "ωB97M-V": -2.0, "PW6B95-D3(BJ)": 7.8, "PBE0-D3(BJ)": 8.8, "r²SCAN-D4": 2.4}, {"member": "Ti(CH3O)3I + CH3OH → Ti(CH3O)4 + HI", "note": "Its own record has doubts.", "ωB97M-V": 22.8, "PW6B95-D3(BJ)": 27.9, "PBE0-D3(BJ)": 30.8, "r²SCAN-D4": 24.9}, {"member": "Ti(CH3O)I3 + CH3OH → Ti(CH3O)2I2 + HI", "ωB97M-V": -20.1, "PW6B95-D3(BJ)": -5.9, "PBE0-D3(BJ)": -6.3, "r²SCAN-D4": -13.0}, {"member": "TiI4 + CH3OH → Ti(CH3O)I3 + HI", "note": "Its own record has doubts.", "ωB97M-V": -38.5, "PBE0-D3(BJ)": -22.8, "r²SCAN-D4": -29.1}], "agreement": {"margin": 4.0, "all methods": {"on_each_member's_sign": {"agree": 12, "disagree": 0, "too_close_to_tell": 3}, "on_each_pair's_order": {"agree": 91, "disagree": 0, "too_close_to_tell": 14}}, "PBE0-D3(BJ) against ωB97M-V": {"on_each_member's_sign": {"agree": 12, "disagree": 0, "too_close_to_tell": 3}, "on_each_pair's_order": {"agree": 96, "disagree": 0, "too_close_to_tell": 9}, "mean_difference": 13.8, "mean_absolute_difference_as_percent_of_the_mean_size": 35.2, "mean_absolute_difference_in_changes_between_members_as_percent_of_their_mean_size": 9.7}, "r²SCAN-D4 against ωB97M-V": {"on_each_member's_sign": {"agree": 13, "disagree": 0, "too_close_to_tell": 2}, "on_each_pair's_order": {"agree": 93, "disagree": 0, "too_close_to_tell": 12}, "mean_difference": 3.44, "mean_absolute_difference_as_percent_of_the_mean_size": 14.1, "mean_absolute_difference_in_changes_between_members_as_percent_of_their_mean_size": 10.1}, "PW6B95-D3(BJ) against ωB97M-V": {"on_each_member's_sign": {"agree": 12, "disagree": 0, "too_close_to_tell": 2}, "on_each_pair's_order": {"agree": 80, "disagree": 0, "too_close_to_tell": 11}, "mean_difference": 12.1, "mean_absolute_difference_as_percent_of_the_mean_size": 31.0, "mean_absolute_difference_in_changes_between_members_as_percent_of_their_mean_size": 13.3}}}, {"quantity": "the enthalpy of the fastest path's highest saddle over the free reactants at 298 K, in kJ/mol", "methods_and_checks": ["Single points in def2-TZVPD in PySCF, on ωB97X-D3(BJ) structures (or in a few cases ωB97X-V's) that the learned potential OrbMol-v2 proposed, with harmonic thermal terms. Each is one reaction of free molecules in the gas, which was listed by rule, and the pair may react faster in another way. Against measurements on small molecules, ωB97M-V missed three of our five marks. Its reaction enthalpies are off by 7 kJ/mol on average (8%) in 27 cases with no transition metal, which passed, and by 20 (24%) in 14 with one, which missed. Its 16 rates of abstraction are off threefold on average, which passed. Its 12 other rates are off twentyfold, and their changes between like cases by 106%, which missed. The worst are its only two of transition metals: Ti(NMe2)4 with NH3 is ten million times too slow, for no known reason, and Fe(CO)4 with H2, which changes spin, 20,000 times too fast. Its 20 activation energies are off by 7 kJ/mol (42%), which missed. In that order CCSD(T), which lacks that Ti case, is off by 6%, 16%, elevenfold, eightfold and 21%. Four more cases have no calculated rate. Nearly all the rates are of silanes and germanes, and none is of Mo, W, Ru, Rh or Ir, nor of an exchange between centres, a silylation, an addition to an oxo or a transfer of O."], "members": [{"member": "Hf(CH3O)I3 + CH3OH → Hf(CH3O)2I2 + HI", "ωB97M-V": 3.8, "PW6B95-D3(BJ)": 7.3, "PBE0-D3(BJ)": 4.8, "r²SCAN-D4": -2.7}, {"member": "HfI4 + CH3OH → Hf(CH3O)I3 + HI", "ωB97M-V": 0.0, "PW6B95-D3(BJ)": 4.7, "PBE0-D3(BJ)": 0.9, "r²SCAN-D4": -4.8}, {"member": "MoI4 + CH3OH → Mo(CH3O)I3 + HI (MoI4 as a triplet) (Mo(CH3O)I3 as a triplet)", "ωB97M-V": 21.0, "PW6B95-D3(BJ)": 31.8, "PBE0-D3(BJ)": 25.2, "r²SCAN-D4": 24.2}, {"member": "MoO2I2 + CH3OH → MoO2(CH3O)I + HI", "ωB97M-V": 39.1, "PW6B95-D3(BJ)": 44.2, "PBE0-D3(BJ)": 37.0, "r²SCAN-D4": 28.3}, {"member": "SiH2I2 + CH3OH → SiH2IOCH3 + HI", "note": "Its own record has doubts.", "ωB97M-V": 44.6, "PW6B95-D3(BJ)": 46.6, "PBE0-D3(BJ)": 43.2, "r²SCAN-D4": 40.8}, {"member": "SiH2IOCH3 + CH3OH → SiH2(OCH3)2 + HI", "ωB97M-V": 34.2, "PW6B95-D3(BJ)": 35.1, "PBE0-D3(BJ)": 33.8, "r²SCAN-D4": 31.5}, {"member": "Ta(CH3O)2I3 + CH3OH → Ta(CH3O)3I2 + HI", "note": "Its own record has doubts.", "ωB97M-V": -7.1, "PW6B95-D3(BJ)": 3.1, "PBE0-D3(BJ)": -2.9, "r²SCAN-D4": -8.0}, {"member": "Ta(CH3O)I4 + CH3OH → Ta(CH3O)2I3 + HI", "ωB97M-V": -12.2, "PW6B95-D3(BJ)": -8.0, "PBE0-D3(BJ)": -10.4, "r²SCAN-D4": -18.9}, {"member": "TaI5 + CH3OH → Ta(CH3O)I4 + HI", "ωB97M-V": -9.1, "PW6B95-D3(BJ)": -3.5, "PBE0-D3(BJ)": -6.1, "r²SCAN-D4": -13.5}, {"member": "Ti(CH3O)2I2 + CH3OH → Ti(CH3O)3I + HI", "ωB97M-V": -5.5, "PW6B95-D3(BJ)": 1.8, "PBE0-D3(BJ)": -8.7, "r²SCAN-D4": -16.5}, {"member": "Ti(CH3O)I3 + CH3OH → Ti(CH3O)2I2 + HI", "ωB97M-V": 7.5, "PW6B95-D3(BJ)": 15.3, "PBE0-D3(BJ)": 4.5, "r²SCAN-D4": -2.4}, {"member": "TiI4 + CH3OH → Ti(CH3O)I3 + HI", "note": "Its own record has doubts.", "ωB97M-V": 21.9, "PBE0-D3(BJ)": 17.3, "r²SCAN-D4": 13.7}], "agreement": {"margin": 4.0, "all methods": {"on_each_member's_sign": {"agree": 6, "disagree": 1, "too_close_to_tell": 5}, "on_each_pair's_order": {"agree": 52, "disagree": 0, "too_close_to_tell": 14}}, "PBE0-D3(BJ) against ωB97M-V": {"on_each_member's_sign": {"agree": 9, "disagree": 0, "too_close_to_tell": 3}, "on_each_pair's_order": {"agree": 55, "disagree": 0, "too_close_to_tell": 11}, "mean_difference": 0.0333, "mean_absolute_difference_as_percent_of_the_mean_size": 14.5, "mean_absolute_difference_in_changes_between_members_as_percent_of_their_mean_size": 15.0}, "r²SCAN-D4 against ωB97M-V": {"on_each_member's_sign": {"agree": 9, "disagree": 0, "too_close_to_tell": 3}, "on_each_pair's_order": {"agree": 55, "disagree": 0, "too_close_to_tell": 11}, "mean_difference": -5.54, "mean_absolute_difference_as_percent_of_the_mean_size": 35.4, "mean_absolute_difference_in_changes_between_members_as_percent_of_their_mean_size": 21.0}, "PW6B95-D3(BJ) against ωB97M-V": {"on_each_member's_sign": {"agree": 6, "disagree": 0, "too_close_to_tell": 5}, "on_each_pair's_order": {"agree": 45, "disagree": 0, "too_close_to_tell": 10}, "mean_difference": 5.65, "mean_absolute_difference_as_percent_of_the_mean_size": 33.7, "mean_absolute_difference_in_changes_between_members_as_percent_of_their_mean_size": 15.5}}}]}